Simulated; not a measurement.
{"material": "F-43m CdS(110) on R-3m Sr₂NI(10-14)", "family": "junctions of semiconductors and insulators", "design": {"substrate": "Sr2NI", "film": "CdS F-43m", "fit": 1}, "method": "One abrupt interface between two stoichiometric slabs in vacuum, at 0 K, with the film strained to the substrate. Indices are on the axes of each space group's standard setting. Each crystal was relaxed beforehand in r²SCAN+rVV10 in VASP. The learned potential PET-MAD ranked its faces and endings, and with D3 chose the arrangement, and but for magnetic metals and some other magnets set the film's thinning and inner displacements and each slab's far face, which DFT holds as they are. r²SCAN+rVV10 in our DFT code (PAW, 480 eV, dipole correction) relaxed up to 6 Å on each side of the interface, and the same atoms of each slab alone, for up to three pairs of endings. The values are those of the pair with the highest work of separation less the cost of its two cuts, which is the potential's less what the bare slabs gain in DFT. Band edges are those of the unstrained bulk crystals in HSE06, plus any spin–orbit shift from r²SCAN in VASP, lined up by the atoms' potentials in each slab's middle, and followed to the interface along any field there.", "check_against_measurements": {"summary": "The valence offsets were compared with published measurements on 103 pairs, whatever face was measured, and the conduction offsets on 40, many of them derived from measured gaps. They were 0.91 and 0.93 eV off (root mean square). Half of the valence offsets were within 0.38 eV, but 19 missed by over 1 eV, and the worst by 3.9 eV. Sorted afterwards, those with a face that is said to be made neutral by a partly filled plane, or with a warning of a field, did no better than predicting no change, and those with a gap of over 6 eV were about 1.2 eV off. The work and the dipole are unchecked. About a fifth of the library was added after this comparison: most of its magnets, ordered alloys and semimetals, every crystal of over 24 atoms, and those with Pr, Nd or a noble gas.", "properties": {"valence offset": {"bar": "missed, with a mean error in a change of 0.92 eV, against a bar of 0.35 and 1.76 for predicting no change", "least_change_taken_as_resolved": "0.95 eV"}, "conduction offset": {"bar": "missed, with a mean error in a change of 0.70 eV, against a bar of 0.35 and 1.42 for predicting no change", "least_change_taken_as_resolved": "0.95 eV"}}}, "known_limit": "Our DFT code often warns that a k-mesh, which is shifted off Γ, lacks the crystal's symmetry. For 107 bulk crystals with that warning, the HSE06 gaps were within 0.1 eV of VASP's. Its effect on the slabs is untested.", "warnings": ["Nothing tests how far the two crystals would react in time, or whether this interface could be grown. Other faces, endings or oxygen contents can give very different values."], "substrate": {"formula": "Sr2NI", "space_group": "R-3m", "lattice_lengths_A": [4.003, 4.003, 23.135], "face": "(10-14)", "cells_in_the_ending": 1, "outer_planes_before_relaxing": "Sr, NI at 0.3 Å, Sr at 0.6 Å, Sr at 3.0 Å", "on_the_relaxed_bare_face": "each element's outermost atom lies at a depth of 0.0 Å for I, 0.2 Å for Sr and 0.7 Å for N", "hse06_gap_eV": 2.8, "r2scan_rvv10_gap_without_spin_orbit_coupling_eV": 2.2, "spin_orbit_coupling_included": true, "bare_ionisation_energy_eV": 4.11, "bare_electron_affinity_eV": 1.31}, "film": {"formula": "CdS", "space_group": "F-43m", "lattice_lengths_A": [5.862, 5.862, 5.862], "face": "(110)", "cells_in_the_ending": 1, "outer_planes_before_relaxing": "CdS, CdS at 2.1 Å", "on_the_relaxed_bare_face": "each element's outermost atom lies at a depth of 0.0 Å for S and 0.7 Å for Cd", "note": "The lattice lengths are the unstrained crystal's, and the bare levels the strained film's.", "hse06_gap_eV": 2.11, "r2scan_rvv10_gap_without_spin_orbit_coupling_eV": 1.5, "spin_orbit_coupling_included": true, "bare_ionisation_energy_eV": 6.71, "bare_electron_affinity_eV": 4.6}, "fit": "3 cells of CdS(110) on 2 of Sr₂NI(10-14), with [1-10] along [1-210], in 72.0 Å² and 122 atoms; the film is strained by +2.2% and −3.4% in the plane and +0.1% along its normal", "values": {"valence_offset_eV": -1.18, "conduction_offset_eV": -1.87, "work_of_separation_J_per_m2": 0.69, "shortest_distance_across_A": 2.29, "interface_dipole_eV": 1.42, "alignment": "staggered (type II), with the lower conduction edge in CdS and the higher valence edge in Sr₂NI"}, "standard_errors": {}, "definitions": {"valence_offset_eV": "The film's valence edge less the substrate's.", "conduction_offset_eV": "The film's conduction edge less the substrate's.", "work_of_separation_J_per_m2": "The energy to part the interface into two relaxed slabs, with the film still strained.", "shortest_distance_across_A": "The shortest distance between an atom of the substrate and one of the film.", "interface_dipole_eV": "How far joining raises the film's levels against the substrate's, from where a common vacuum level puts them."}, "search": ["the learned potential PET-MAD, with D3's dispersion, relaxed 32 placings, and has a work of separation of 0.76 J/m² for this one", "Sr₂NI ends, before relaxing and in one cell of its face, in Sr, NI at 0.3 Å, Sr at 0.6 Å, Sr at 3.0 Å", "CdS ends, before relaxing and in one cell of its face, in CdS, CdS at 2.1 Å"], "other_endings": [], "bonding": "shortest distance across 2.29 Å (Cd–N, the film's atom first); contacts within 1.17 times their covalent radii and 0.7 Å of both atoms' shortest: Cd–N 1.4 per nm² at 2.29 Å, S–Sr 4.2 per nm² at 2.92–2.98 Å, Cd–I 1.4 per nm² at 3.06 Å", "structure": {"cell_A": [[4.003, 0.0, 0.0], [0.0, 17.982, 0.0], [0.0, 0.0, 56.0]], "symbols": "Sr N I Sr Sr N I Sr Sr N I Sr Sr N I Sr Sr N I Sr Sr N I Sr Sr N I Sr Sr N I Sr Sr N I Sr Sr N I Sr Sr N I Sr Sr N I Sr Sr N I Sr Sr N I Sr Cd S Cd S Cd S Cd S Cd S Cd S Cd S Cd S Cd S Cd S Cd S Cd S Cd S Cd S Cd S Cd S Cd S Cd S Cd S Cd S Cd S Cd S Cd S Cd S Cd S Cd S Cd S Cd S Cd S Cd S Cd S Cd S Cd S", "substrate_atoms": 56, "positions_from_the_learned_potential_A": [[2.0, 5.63, 7.27], [4.0, 7.15, 7.74], [4.0, 2.68, 7.1], [2.0, 17.93, 7.8], [4.0, 7.33, 10.2], [2.0, 0.1, 10.44], [2.0, 4.5, 10.39], [0.0, 1.79, 10.69], [2.0, 0.14, 13.07], [4.0, 1.86, 13.39], [4.0, 6.36, 13.39], [2.0, 3.58, 13.7], [0.0, 1.92, 16.05], [2.0, 3.64, 16.36], [2.0, 8.14, 16.36], [4.0, 5.37, 16.68], [2.0, 3.71, 19.02], [4.0, 5.43, 19.33], [4.0, 0.93, 19.33], [2.0, 7.15, 19.65], [4.0, 5.53, 22.04], [2.0, 7.17, 22.19], [2.0, 2.69, 22.45], [4.0, 8.93, 22.44], [2.0, 7.51, 24.99], [4.0, 0.03, 25.39], [0.0, 4.79, 25.39], [2.0, 1.69, 25.7], [2.0, 14.62, 7.27], [4.0, 16.14, 7.74], [4.0, 11.67, 7.1], [2.0, 8.93, 7.8], [4.0, 16.32, 10.2], [2.0, 9.09, 10.44], [2.0, 13.49, 10.39], [0.0, 10.78, 10.69], [2.0, 9.13, 13.07], [4.0, 10.85, 13.39], [4.0, 15.35, 13.39], [2.0, 12.58, 13.7], [0.0, 10.91, 16.05], [2.0, 12.64, 16.36], [2.0, 17.13, 16.36], [4.0, 14.36, 16.68], [2.0, 12.7, 19.02], [4.0, 14.42, 19.33], [4.0, 9.92, 19.33], [2.0, 16.14, 19.65], [0.0, 14.48, 22.04], [2.0, 16.22, 22.35], [2.0, 11.79, 22.22], [4.0, 17.89, 22.72], [2.0, 16.14, 25.11], [4.0, 9.16, 24.82], [0.0, 13.44, 25.44], [2.01, 10.69, 25.33], [0.0, 10.66, 48.21], [2.0, 9.43, 48.9], [2.0, 8.08, 46.8], [0.0, 6.54, 46.61], [4.0, 11.05, 44.55], [2.0, 9.51, 44.65], [2.0, 8.1, 42.54], [4.0, 6.56, 42.54], [4.0, 11.1, 40.47], [2.0, 9.55, 40.46], [2.0, 8.1, 38.39], [4.0, 6.56, 38.39], [4.0, 11.1, 36.32], [2.0, 9.55, 36.32], [2.0, 8.1, 34.24], [4.0, 6.56, 34.24], [0.0, 11.15, 32.19], [2.0, 9.56, 32.12], [2.0, 8.0, 30.14], [4.0, 6.47, 30.09], [4.0, 10.73, 28.73], [2.0, 9.44, 28.03], [0.0, 4.67, 48.21], [2.0, 3.44, 48.9], [2.0, 2.09, 46.8], [0.0, 0.55, 46.61], [4.0, 5.06, 44.55], [2.0, 3.51, 44.65], [2.0, 2.11, 42.54], [4.0, 0.56, 42.54], [4.0, 5.1, 40.47], [2.0, 3.56, 40.46], [2.0, 2.11, 38.39], [4.0, 0.56, 38.39], [4.0, 5.1, 36.32], [2.0, 3.56, 36.32], [2.0, 2.11, 34.24], [4.0, 0.56, 34.24], [4.0, 5.06, 32.24], [2.0, 3.54, 32.17], [2.0, 1.82, 30.34], [0.0, 0.38, 30.04], [0.0, 4.57, 28.52], [2.0, 3.18, 28.2], [0.0, 16.66, 48.21], [2.0, 15.43, 48.9], [2.0, 14.07, 46.8], [0.0, 12.54, 46.61], [4.0, 17.04, 44.55], [2.0, 15.5, 44.65], [2.0, 14.1, 42.54], [4.0, 12.55, 42.54], [4.0, 17.09, 40.47], [2.0, 15.55, 40.46], [2.0, 14.1, 38.39], [4.0, 12.55, 38.39], [4.0, 17.09, 36.32], [2.0, 15.55, 36.32], [2.0, 14.1, 34.24], [4.0, 12.55, 34.24], [4.0, 17.03, 32.2], [2.0, 15.51, 32.17], [2.01, 14.33, 29.93], [0.01, 12.71, 30.13], [4.0, 17.35, 27.62], [2.0, 15.79, 27.95]], "relaxed_positions_A": [[2.0, 5.63, 7.27], [4.0, 7.15, 7.74], [4.0, 2.68, 7.1], [2.0, 17.93, 7.8], [4.0, 7.33, 10.2], [2.0, 0.1, 10.44], [2.0, 4.5, 10.39], [0.0, 1.79, 10.69], [2.0, 0.14, 13.07], [4.0, 1.86, 13.39], [4.0, 6.36, 13.39], [2.0, 3.58, 13.7], [0.0, 1.92, 16.05], [2.0, 3.64, 16.36], [2.0, 8.14, 16.36], [4.0, 5.37, 16.68], [2.0, 3.71, 19.02], [4.0, 5.43, 19.33], [4.0, 0.93, 19.33], [2.0, 7.15, 19.65], [4.0, 5.52, 22.01], [2.0, 7.17, 22.21], [2.0, 2.68, 22.48], [4.0, 8.94, 22.42], [2.0, 7.49, 24.91], [4.0, 0.01, 25.39], [-0.0, 4.79, 25.42], [2.0, 1.66, 25.69], [2.0, 14.62, 7.27], [4.0, 16.14, 7.74], [4.0, 11.67, 7.1], [2.0, 8.93, 7.8], [4.0, 16.32, 10.2], [2.0, 9.09, 10.44], [2.0, 13.49, 10.39], [0.0, 10.78, 10.69], [2.0, 9.13, 13.07], [4.0, 10.85, 13.39], [4.0, 15.35, 13.39], [2.0, 12.58, 13.7], [0.0, 10.91, 16.05], [2.0, 12.64, 16.36], [2.0, 17.13, 16.36], [4.0, 14.36, 16.68], [2.0, 12.7, 19.02], [4.0, 14.42, 19.33], [4.0, 9.92, 19.33], [2.0, 16.14, 19.65], [-0.0, 14.46, 22.03], [2.0, 16.2, 22.38], [2.0, 11.79, 22.24], [4.0, 17.88, 22.7], [2.0, 16.11, 25.07], [4.0, 9.16, 24.8], [0.0, 13.42, 25.53], [2.0, 10.67, 25.32], [0.0, 10.63, 48.24], [2.0, 9.4, 48.93], [2.01, 8.05, 46.83], [0.0, 6.51, 46.63], [4.0, 11.02, 44.57], [2.0, 9.48, 44.67], [2.0, 8.07, 42.56], [4.0, 6.53, 42.56], [4.0, 11.07, 40.49], [2.0, 9.52, 40.49], [2.0, 8.07, 38.42], [4.0, 6.53, 38.41], [4.0, 11.07, 36.34], [2.0, 9.52, 36.34], [2.0, 8.07, 34.27], [4.0, 6.53, 34.27], [0.0, 11.14, 32.18], [2.0, 9.54, 32.17], [2.0, 8.01, 30.15], [4.0, 6.47, 30.1], [4.0, 10.76, 28.66], [2.0, 9.44, 28.04], [0.0, 4.64, 48.24], [2.0, 3.41, 48.93], [2.01, 2.06, 46.83], [0.0, 0.52, 46.63], [4.0, 5.03, 44.57], [2.0, 3.48, 44.67], [2.0, 2.08, 42.56], [4.0, 0.53, 42.56], [4.0, 5.07, 40.49], [2.0, 3.53, 40.49], [2.0, 2.08, 38.42], [4.0, 0.53, 38.41], [4.0, 5.07, 36.34], [2.0, 3.53, 36.34], [2.0, 2.08, 34.27], [4.0, 0.53, 34.27], [4.0, 5.05, 32.23], [2.0, 3.53, 32.22], [2.0, 1.81, 30.36], [0.0, 0.37, 30.07], [0.0, 4.59, 28.47], [2.0, 3.17, 28.23], [0.0, 16.63, 48.24], [2.0, 15.4, 48.93], [2.01, 14.04, 46.83], [0.0, 12.51, 46.63], [4.0, 17.01, 44.57], [2.0, 15.47, 44.67], [2.0, 14.07, 42.56], [4.0, 12.52, 42.56], [4.0, 17.06, 40.49], [2.0, 15.52, 40.49], [2.0, 14.07, 38.42], [4.0, 12.52, 38.41], [4.0, 17.06, 36.34], [2.0, 15.52, 36.34], [2.0, 14.07, 34.27], [4.0, 12.52, 34.27], [4.0, 17.01, 32.19], [2.0, 15.48, 32.2], [2.0, 14.32, 29.93], [0.0, 12.69, 30.15], [4.0, 17.34, 27.59], [2.0, 15.81, 27.98]], "largest_force_eV_per_A": 0.024}, "run_times": ["structure search with the learned potential PET-MAD and D3 (122 atoms): 146 s on 16 vCPUs (AMD EPYC).", "r²SCAN+rVV10 potentials and edges of a bulk crystal in our DFT code, 2 runs (2 to 4 atoms): 5 to 13 s each on 16 vCPUs (AMD EPYC, Intel Xeon).", "HSE06 band edges of a bulk crystal in our DFT code, 2 runs (2 to 4 atoms): 7 s each on 16 vCPUs (AMD EPYC, Intel Xeon).", "r²SCAN+rVV10 relaxation of a slab in our DFT code, 3 runs (56 to 122 atoms): 30 to 1,417 s each on 16 vCPUs (AMD EPYC, Intel Xeon).", "r²SCAN+rVV10 single point of a slab in our DFT code, 3 runs (56 to 122 atoms): 41 to 203 s each on 16 vCPUs (AMD EPYC)."]}